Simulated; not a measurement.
{"formula": "Hf4GeAs7", "space_group": "Pm", "property": "plasma frequency and Fermi velocity", "method": {"name": "r²SCAN", "program": "The DFT code and BoltzTraP2 26.3.1", "known_error": "In our tests on 28 metals, its plasma frequencies missed the measured ones by 13% in the median and were mostly too high, most of all in the magnets Fe and FeSn, at 1.7 and 2.6 times the measured."}, "notes": ["BoltzTraP2 interpolated the bands from 648 irreducible k-points. The sums over the Fermi surface are at 300 K, without spin–orbit coupling. The plasma frequency is Drude's, unscreened. All electrons are taken to have one mean free path λ, which isn't calculated. Correlations that make electrons heavier are left out."], "structure": {"cell": {"a": 6.76, "b": 3.67, "c": 9.04, "beta": 90}, "sites": [["Hf", "1a", 0, 0, 0], ["Hf", "1a", 0.4949, 0, 0.819], ["Hf", "1b", 0.0417, 0.5, 0.4949], ["Hf", "1b", 0.5423, 0.5, 0.3244], ["Ge", "1a", 0.3966, 0, 0.1151], ["As", "1a", 0.3516, 0, 0.5118], ["As", "1a", 0.8521, 0, 0.3081], ["As", "1a", 0.8907, 0, 0.7024], ["As", "1b", 0.1604, 0.5, 0.1994], ["As", "1b", 0.1845, 0.5, 0.8082], ["As", "1b", 0.6506, 0.5, 0.6172], ["As", "1b", 0.6786, 0.5, 0.0114]], "relaxed_in": "r²SCAN", "starting_structure": "a guess, made by putting other elements into another crystal's structure, and relaxing or resizing it with learned potentials"}, "values": {"plasma_frequency_eV": 2.61, "rms_fermi_velocity_1e5_m_per_s": 5.24, "resistivity_times_mean_free_path_1e-16_ohm_m2": 40.4, "lowest_plasma_frequency_eV": 0.99, "highest_plasma_frequency_eV": 3.42, "resistivity_times_mean_free_path_along_best_axis_1e-16_ohm_m2": 24.6, "resistivity_times_mean_free_path_along_worst_axis_1e-16_ohm_m2": 210}, "ground_state": {"method": "r²SCAN", "program": "dft", "energy_above_hull_meV_per_atom": 5, "magnetic_order": "none"}, "notes_on_the_results": {"notes": ["The plasma frequency is 3.42 eV along b, 2.78 along a and 0.99 normal to the ab plane, with a root mean square of 2.61. On their own k-mesh, these sums have 0.18 states per eV and atom at the Fermi level.", "The resistivity times λ is 24.6 × 10⁻¹⁶ Ω m² along b, 34.6 at 2° from a and 210 at 2° from the normal to the ab plane, with a harmonic mean of 40.4."]}, "run_times": {"this_property": ["r²SCAN single point with band energies, 5 runs (12 atoms, 192 k-points): from 19 s (bands at 100 k-points) to 71 s (bands at 648 k-points) on 16 vCPUs (AMD EPYC), summing to 4.2 min.", "BoltzTraP2, band interpolation and Boltzmann transport, 3 runs (12 atoms, 4 bands): from 2 s (100 irreducible k-points) to 4 s (648 irreducible k-points) on 4 vCPUs (Intel Xeon), summing to 9 s.", "Together these used 67 vCPU-minutes."]}}